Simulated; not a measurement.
{"series": "Thermal ALD on HfSi(210) from HfCpCl3", "what_changes": "the co-reactant", "about": "These values are gathered from the members' own records, and the series may have further members that aren't given here. A pair of members is compared in the methods that have both. The methods disagree on it if two put it in opposite orders, each by more than any stated margin, and it's otherwise too close to tell if one is within that margin. Signs are counted likewise. A percentage is null where the mean size is within the margin. Agreement between methods doesn't show that they're right.", "quantities": [{"quantity": "the lowest temperature at which the film grows, limited or not, in K", "methods_and_checks": ["Our own mean-field simulations of thermal ALD on one face of the film, every 25 °C from 50 to 650 °C, with rate constants from plane-wave DFT: rev-vdW-DF2's structures and vibrations, and each functional's single points. Doses are 10 Pa of the precursor for 2 s and 100 Pa of each co-reactant for 10 s. optB88-vdW is close kin to rev-vdW-DF2, and RPBE has no dispersion, which can give a molecule a false barrier to landing. The model has only the film's own surface and buries free carbon only where a quantity says so, so it can miss the decomposition that ends a real window. It assumes that by-products never return, so that an uphill cycle can run, that a dose of Si or B limits itself, and that just one layer of a compound film can react in a cycle, and mixes freely. It also assumes that H and a co-reactant's own species don't crowd the precursor's, though in DFT's layers they do. Many windows rest on that, so a note gives rev-vdW-DF2's value with shared crowding where it differs. Each cycle has its own list of steps, whose choice can change a carbon-bearing precursor's growth hundreds of times, and decide whether there is any. A full layer can jam, since a step's products need their whole size in it, which can give a false lack of growth. Growth can be very sensitive to those sizes: making one residue 7% smaller cut one cycle's a hundredfold, and giving fragments that differ only in H their own sizes, in place of one, moved some onsets by over 200 K, in several functionals alike. Growth counts as the film's where it's near its composition, the precursor doesn't go on depositing with its residues, and no one foreign solid stays favoured, with over one atom a nm² of its foreign elements on the face, through all the doses (in unlimited growth, the precursor's) of the last cycle, or of most of the last ones where they swing. One usually is after some dose, so a real film may be impure. Growth doesn't count as self-limited where a longer dose of the precursor, or of a co-reactant with Al or Zn, was found to raise the deposit steeply, to several layers. All four functionals put every checked deposition from a halide, a carbonyl or RuO4 too far uphill, by about half of its enthalpy's mean size, so a lack of growth, or etching, may be false even where they agree. This model missed our pass mark against published processes (70% of each outcome right, and temperatures within 50 K, better than guessing their median and 75% in order). So did an earlier version, whose cases guided its changes. It ran at its own doses, on flat faces, and is fitted to no case, but wasn't built blind to any. Growth counted, self-limited or not, at any temperature that the paper tried, unless one foreign solid stayed favoured. The figures are rev-vdW-DF2's. Its new cases are too few for a pass. Of 6 processes that grew the metal, it grew it in 3, but all of those are just old cases with one more dose. In 6 that grew an oxide or a nitride, it grew no metal, but nothing else either. For 7 precursors, its temperatures of decomposition were a mean 219 K from the published ones (42% of the absolute temperature; +162 K with its sign), or 120 K (23%; +40 K) if their carbon can become graphite, against 85 K for guessing their median. Many of the published ones are only upper bounds, and one is disputed. On the old cases, which are no test of the changes, it grew the metal in 19 of the 24 that did (RPBE in 4, and rev-vdW-DF2 in 2 if every adsorbate crowds every other), and wrongly in 3 of the 11 that didn't. It was off by 78 K (16%; +58 K) in 18 lowest reported temperatures of growth, against 47 K for guessing, and by 267 K (50%; +255 K) in 8 of decomposition, or 126 K (24%; +37 K) with graphite, against 86 K. Temperatures outside 50 to 650 °C count as those ends, and without graphite 9 of the 15 precursors didn't decompose below 650 °C. Most of the processes that grew the metal burn the ligands of Ru, Rh or Ir, and none confirms the model's growth from a chloride, or of a silicide or an aluminide. The model also missed our pass mark on published processes for Co, Cu, Ni, Pt, W and four nitrides, with no silicide or aluminide among them. They were listed beforehand, but the model was then changed after runs on closely related cycles, and a few weren't calculated. In rev-vdW-DF2 it grew the metal in 13 of 15 that did (7 if every adsorbate crowds every other, and 4 in RPBE), though two of those were only a Cu precursor's own decomposition. The count stayed at 13 until more of nitrogen's steps were added, which made it 14, but that came after these results had been seen, so the gain is no test. It grew the metal in just 2 of 12 more that had been set aside as poorer tests. It grew a conducting nitride in 2 of 10 that did, and only from 450 °C. Of 28 that gave an oxide, another nitride or nothing, it wrongly grew the conductor in 11 (4 with that crowding), and nothing in 14. With O₂ or O₃ as the only co-reactant, all 12 processes of Co, Cu, Ni and W really gave oxides, but it gave the metal in 7. It was off by a mean 122 K (23% of the absolute temperature; +89 K with its sign) in 11 lowest reported temperatures of growth, most of all on the nitrides, against 79 K for guessing their median. In 11 temperatures of decomposition, many only bounds and none on Cu or Ni, it was off by 264 K (51%; +264 K), or 135 K (26%; +84 K) with graphite, against 66 K. Those figures count as 650 °C the 2 that didn't grow below that, and the 7 that didn't decompose (1 with graphite)."], "members": [{"member": "Si2Cl6 and then H2", "note": "None up to 923 K in rev-vdW-DF2, optB88-vdW and RPBE. At 600 °C in r²SCAN+rVV10 the deposit's ratio of Si to Hf is over an eighth off 1, so some or all of it is another silicide or the metal, though it counts as HfSi. The precursor's carbon has no sink in the model's main runs, so any that stays shuts the face, and limits the growth by assumption. A lack of deposition by the precursor alone, or a window's upper end, is therefore no sign that it's stable. In the other limit, if its carbon can also become graphite with no barrier, which may be too easy, the precursor alone first goes on depositing at 575 °C in rev-vdW-DF2. Only bare C atoms and chains become graphite, so any other fragments can jam the face, and delay that by over 100 K. In rev-vdW-DF2 at 400 °C a dose converts or removes nearly all of the main solid in the one layer within reach, so with a deeper reach it might go on.", "r²SCAN+rVV10": 873.0}, {"member": "Si2H6", "note": "None up to 923 K in rev-vdW-DF2, r²SCAN+rVV10, optB88-vdW and RPBE. The precursor's carbon has no sink in the model's main runs, so any that stays shuts the face, and limits the growth by assumption. A lack of deposition by the precursor alone, or a window's upper end, is therefore no sign that it's stable. In the other limit, if its carbon can also become graphite with no barrier, which may be too easy, the precursor alone first goes on depositing at 575 °C in rev-vdW-DF2. Only bare C atoms and chains become graphite, so any other fragments can jam the face, and delay that by over 100 K."}, {"member": "Si3H8", "note": "None up to 923 K in rev-vdW-DF2, r²SCAN+rVV10, optB88-vdW and RPBE. The precursor's carbon has no sink in the model's main runs, so any that stays shuts the face, and limits the growth by assumption. A lack of deposition by the precursor alone, or a window's upper end, is therefore no sign that it's stable. In the other limit, if its carbon can also become graphite with no barrier, which may be too easy, the precursor alone first goes on depositing at 575 °C in rev-vdW-DF2. Only bare C atoms and chains become graphite, so any other fragments can jam the face, and delay that by over 100 K."}, {"member": "SiCl4 and then H2", "note": "None up to 923 K in rev-vdW-DF2, optB88-vdW and RPBE. At 575 °C in r²SCAN+rVV10 the deposit's ratio of Si to Hf is over an eighth off 1, so some or all of it is another silicide or the metal, though it counts as HfSi. The precursor's carbon has no sink in the model's main runs, so any that stays shuts the face, and limits the growth by assumption. A lack of deposition by the precursor alone, or a window's upper end, is therefore no sign that it's stable. In the other limit, if its carbon can also become graphite with no barrier, which may be too easy, the precursor alone first goes on depositing at 575 °C in rev-vdW-DF2. Only bare C atoms and chains become graphite, so any other fragments can jam the face, and delay that by over 100 K. ", "r²SCAN+rVV10": 848.0}, {"member": "SiH2Cl2", "note": "None up to 923 K in rev-vdW-DF2, r²SCAN+rVV10, optB88-vdW and RPBE. The precursor's carbon has no sink in the model's main runs, so any that stays shuts the face, and limits the growth by assumption. A lack of deposition by the precursor alone, or a window's upper end, is therefore no sign that it's stable. In the other limit, if its carbon can also become graphite with no barrier, which may be too easy, the precursor alone first goes on depositing at 575 °C in rev-vdW-DF2. Only bare C atoms and chains become graphite, so any other fragments can jam the face, and delay that by over 100 K."}, {"member": "SiH2I2", "note": "None up to 923 K in rev-vdW-DF2, r²SCAN+rVV10, optB88-vdW and RPBE. The precursor's carbon has no sink in the model's main runs, so any that stays shuts the face, and limits the growth by assumption. A lack of deposition by the precursor alone, or a window's upper end, is therefore no sign that it's stable. In the other limit, if its carbon can also become graphite with no barrier, which may be too easy, the precursor alone first goes on depositing at 575 °C in rev-vdW-DF2. Only bare C atoms and chains become graphite, so any other fragments can jam the face, and delay that by over 100 K. "}, {"member": "SiH3CH3", "note": "None up to 923 K in rev-vdW-DF2, r²SCAN+rVV10, optB88-vdW and RPBE. The precursor's carbon has no sink in the model's main runs, so any that stays shuts the face, and limits the growth by assumption. A lack of deposition by the precursor alone, or a window's upper end, is therefore no sign that it's stable. In the other limit, if its carbon can also become graphite with no barrier, which may be too easy, the precursor alone first goes on depositing at 575 °C in rev-vdW-DF2. Only bare C atoms and chains become graphite, so any other fragments can jam the face, and delay that by over 100 K."}, {"member": "SiH3Cl", "note": "None up to 923 K in rev-vdW-DF2, r²SCAN+rVV10, optB88-vdW and RPBE. The precursor's carbon has no sink in the model's main runs, so any that stays shuts the face, and limits the growth by assumption. A lack of deposition by the precursor alone, or a window's upper end, is therefore no sign that it's stable. In the other limit, if its carbon can also become graphite with no barrier, which may be too easy, the precursor alone first goes on depositing at 575 °C in rev-vdW-DF2. Only bare C atoms and chains become graphite, so any other fragments can jam the face, and delay that by over 100 K."}, {"member": "SiH3N(CH3)2", "note": "None up to 923 K in rev-vdW-DF2, r²SCAN+rVV10, optB88-vdW and RPBE. The precursor's carbon has no sink in the model's main runs, so any that stays shuts the face, and limits the growth by assumption. A lack of deposition by the precursor alone, or a window's upper end, is therefore no sign that it's stable. In the other limit, if its carbon can also become graphite with no barrier, which may be too easy, the precursor alone first goes on depositing at 575 °C in rev-vdW-DF2. Only bare C atoms and chains become graphite, so any other fragments can jam the face, and delay that by over 100 K."}, {"member": "SiH4", "note": "None up to 923 K in rev-vdW-DF2, r²SCAN+rVV10, optB88-vdW and RPBE. The precursor's carbon has no sink in the model's main runs, so any that stays shuts the face, and limits the growth by assumption. A lack of deposition by the precursor alone, or a window's upper end, is therefore no sign that it's stable. In the other limit, if its carbon can also become graphite with no barrier, which may be too easy, the precursor alone first goes on depositing at 575 °C in rev-vdW-DF2. Only bare C atoms and chains become graphite, so any other fragments can jam the face, and delay that by over 100 K."}, {"member": "SiH4 and then H2", "note": "None up to 923 K in rev-vdW-DF2, r²SCAN+rVV10, optB88-vdW and RPBE. The precursor's carbon has no sink in the model's main runs, so any that stays shuts the face, and limits the growth by assumption. A lack of deposition by the precursor alone, or a window's upper end, is therefore no sign that it's stable. In the other limit, if its carbon can also become graphite with no barrier, which may be too easy, the precursor alone first goes on depositing at 575 °C in rev-vdW-DF2. Only bare C atoms and chains become graphite, so any other fragments can jam the face, and delay that by over 100 K."}, {"member": "SiHCl3 and then H2", "note": "None up to 923 K in rev-vdW-DF2, r²SCAN+rVV10, optB88-vdW and RPBE. With shared crowding, 923 K. The precursor's carbon has no sink in the model's main runs, so any that stays shuts the face, and limits the growth by assumption. A lack of deposition by the precursor alone, or a window's upper end, is therefore no sign that it's stable. In the other limit, if its carbon can also become graphite with no barrier, which may be too easy, the precursor alone first goes on depositing at 575 °C in rev-vdW-DF2. Only bare C atoms and chains become graphite, so any other fragments can jam the face, and delay that by over 100 K. In rev-vdW-DF2 at 200 to 225 °C a dose converts or removes nearly all of the main solid in the one layer within reach, so with a deeper reach it might go on."}]}, {"quantity": "the width of the film's window of self-limited growth up to 400 °C, in K (25 for each temperature in it)", "methods_and_checks": ["Our own mean-field simulations of thermal ALD on one face of the film, every 25 °C from 50 to 650 °C, with rate constants from plane-wave DFT: rev-vdW-DF2's structures and vibrations, and each functional's single points. Doses are 10 Pa of the precursor for 2 s and 100 Pa of each co-reactant for 10 s. optB88-vdW is close kin to rev-vdW-DF2, and RPBE has no dispersion, which can give a molecule a false barrier to landing. The model has only the film's own surface and buries free carbon only where a quantity says so, so it can miss the decomposition that ends a real window. It assumes that by-products never return, so that an uphill cycle can run, that a dose of Si or B limits itself, and that just one layer of a compound film can react in a cycle, and mixes freely. It also assumes that H and a co-reactant's own species don't crowd the precursor's, though in DFT's layers they do. Many windows rest on that, so a note gives rev-vdW-DF2's value with shared crowding where it differs. Each cycle has its own list of steps, whose choice can change a carbon-bearing precursor's growth hundreds of times, and decide whether there is any. A full layer can jam, since a step's products need their whole size in it, which can give a false lack of growth. Growth can be very sensitive to those sizes: making one residue 7% smaller cut one cycle's a hundredfold, and giving fragments that differ only in H their own sizes, in place of one, moved some onsets by over 200 K, in several functionals alike. Growth counts as the film's where it's near its composition, the precursor doesn't go on depositing with its residues, and no one foreign solid stays favoured, with over one atom a nm² of its foreign elements on the face, through all the doses (in unlimited growth, the precursor's) of the last cycle, or of most of the last ones where they swing. One usually is after some dose, so a real film may be impure. Growth doesn't count as self-limited where a longer dose of the precursor, or of a co-reactant with Al or Zn, was found to raise the deposit steeply, to several layers. All four functionals put every checked deposition from a halide, a carbonyl or RuO4 too far uphill, by about half of its enthalpy's mean size, so a lack of growth, or etching, may be false even where they agree. This model missed our pass mark against published processes (70% of each outcome right, and temperatures within 50 K, better than guessing their median and 75% in order). So did an earlier version, whose cases guided its changes. It ran at its own doses, on flat faces, and is fitted to no case, but wasn't built blind to any. Growth counted, self-limited or not, at any temperature that the paper tried, unless one foreign solid stayed favoured. The figures are rev-vdW-DF2's. Its new cases are too few for a pass. Of 6 processes that grew the metal, it grew it in 3, but all of those are just old cases with one more dose. In 6 that grew an oxide or a nitride, it grew no metal, but nothing else either. For 7 precursors, its temperatures of decomposition were a mean 219 K from the published ones (42% of the absolute temperature; +162 K with its sign), or 120 K (23%; +40 K) if their carbon can become graphite, against 85 K for guessing their median. Many of the published ones are only upper bounds, and one is disputed. On the old cases, which are no test of the changes, it grew the metal in 19 of the 24 that did (RPBE in 4, and rev-vdW-DF2 in 2 if every adsorbate crowds every other), and wrongly in 3 of the 11 that didn't. It was off by 78 K (16%; +58 K) in 18 lowest reported temperatures of growth, against 47 K for guessing, and by 267 K (50%; +255 K) in 8 of decomposition, or 126 K (24%; +37 K) with graphite, against 86 K. Temperatures outside 50 to 650 °C count as those ends, and without graphite 9 of the 15 precursors didn't decompose below 650 °C. Most of the processes that grew the metal burn the ligands of Ru, Rh or Ir, and none confirms the model's growth from a chloride, or of a silicide or an aluminide. The model also missed our pass mark on published processes for Co, Cu, Ni, Pt, W and four nitrides, with no silicide or aluminide among them. They were listed beforehand, but the model was then changed after runs on closely related cycles, and a few weren't calculated. In rev-vdW-DF2 it grew the metal in 13 of 15 that did (7 if every adsorbate crowds every other, and 4 in RPBE), though two of those were only a Cu precursor's own decomposition. The count stayed at 13 until more of nitrogen's steps were added, which made it 14, but that came after these results had been seen, so the gain is no test. It grew the metal in just 2 of 12 more that had been set aside as poorer tests. It grew a conducting nitride in 2 of 10 that did, and only from 450 °C. Of 28 that gave an oxide, another nitride or nothing, it wrongly grew the conductor in 11 (4 with that crowding), and nothing in 14. With O₂ or O₃ as the only co-reactant, all 12 processes of Co, Cu, Ni and W really gave oxides, but it gave the metal in 7. It was off by a mean 122 K (23% of the absolute temperature; +89 K with its sign) in 11 lowest reported temperatures of growth, most of all on the nitrides, against 79 K for guessing their median. In 11 temperatures of decomposition, many only bounds and none on Cu or Ni, it was off by 264 K (51%; +264 K), or 135 K (26%; +84 K) with graphite, against 66 K. Those figures count as 650 °C the 2 that didn't grow below that, and the 7 that didn't decompose (1 with graphite)."], "members": [{"member": "Si2Cl6 and then H2", "note": "At 600 °C in r²SCAN+rVV10 the deposit's ratio of Si to Hf is over an eighth off 1, so some or all of it is another silicide or the metal, though it counts as HfSi. The precursor's carbon has no sink in the model's main runs, so any that stays shuts the face, and limits the growth by assumption. A lack of deposition by the precursor alone, or a window's upper end, is therefore no sign that it's stable. In the other limit, if its carbon can also become graphite with no barrier, which may be too easy, the precursor alone first goes on depositing at 575 °C in rev-vdW-DF2. Only bare C atoms and chains become graphite, so any other fragments can jam the face, and delay that by over 100 K. In rev-vdW-DF2 at 400 °C a dose converts or removes nearly all of the main solid in the one layer within reach, so with a deeper reach it might go on.", "rev-vdW-DF2": 0.0, "r²SCAN+rVV10": 0.0, "optB88-vdW": 0.0, "RPBE": 0.0}, {"member": "Si2H6", "note": "The precursor's carbon has no sink in the model's main runs, so any that stays shuts the face, and limits the growth by assumption. A lack of deposition by the precursor alone, or a window's upper end, is therefore no sign that it's stable. In the other limit, if its carbon can also become graphite with no barrier, which may be too easy, the precursor alone first goes on depositing at 575 °C in rev-vdW-DF2. Only bare C atoms and chains become graphite, so any other fragments can jam the face, and delay that by over 100 K.", "rev-vdW-DF2": 0.0, "r²SCAN+rVV10": 0.0, "optB88-vdW": 0.0, "RPBE": 0.0}, {"member": "Si3H8", "note": "The precursor's carbon has no sink in the model's main runs, so any that stays shuts the face, and limits the growth by assumption. A lack of deposition by the precursor alone, or a window's upper end, is therefore no sign that it's stable. In the other limit, if its carbon can also become graphite with no barrier, which may be too easy, the precursor alone first goes on depositing at 575 °C in rev-vdW-DF2. Only bare C atoms and chains become graphite, so any other fragments can jam the face, and delay that by over 100 K.", "rev-vdW-DF2": 0.0, "r²SCAN+rVV10": 0.0, "optB88-vdW": 0.0, "RPBE": 0.0}, {"member": "SiCl4 and then H2", "note": "At 575 °C in r²SCAN+rVV10 the deposit's ratio of Si to Hf is over an eighth off 1, so some or all of it is another silicide or the metal, though it counts as HfSi. The precursor's carbon has no sink in the model's main runs, so any that stays shuts the face, and limits the growth by assumption. A lack of deposition by the precursor alone, or a window's upper end, is therefore no sign that it's stable. In the other limit, if its carbon can also become graphite with no barrier, which may be too easy, the precursor alone first goes on depositing at 575 °C in rev-vdW-DF2. Only bare C atoms and chains become graphite, so any other fragments can jam the face, and delay that by over 100 K. ", "rev-vdW-DF2": 0.0, "r²SCAN+rVV10": 0.0, "optB88-vdW": 0.0, "RPBE": 0.0}, {"member": "SiH2Cl2", "note": "The precursor's carbon has no sink in the model's main runs, so any that stays shuts the face, and limits the growth by assumption. A lack of deposition by the precursor alone, or a window's upper end, is therefore no sign that it's stable. In the other limit, if its carbon can also become graphite with no barrier, which may be too easy, the precursor alone first goes on depositing at 575 °C in rev-vdW-DF2. Only bare C atoms and chains become graphite, so any other fragments can jam the face, and delay that by over 100 K.", "rev-vdW-DF2": 0.0, "r²SCAN+rVV10": 0.0, "optB88-vdW": 0.0, "RPBE": 0.0}, {"member": "SiH2I2", "note": "The precursor's carbon has no sink in the model's main runs, so any that stays shuts the face, and limits the growth by assumption. A lack of deposition by the precursor alone, or a window's upper end, is therefore no sign that it's stable. In the other limit, if its carbon can also become graphite with no barrier, which may be too easy, the precursor alone first goes on depositing at 575 °C in rev-vdW-DF2. Only bare C atoms and chains become graphite, so any other fragments can jam the face, and delay that by over 100 K. ", "rev-vdW-DF2": 0.0, "r²SCAN+rVV10": 0.0, "optB88-vdW": 0.0, "RPBE": 0.0}, {"member": "SiH3CH3", "note": "The precursor's carbon has no sink in the model's main runs, so any that stays shuts the face, and limits the growth by assumption. A lack of deposition by the precursor alone, or a window's upper end, is therefore no sign that it's stable. In the other limit, if its carbon can also become graphite with no barrier, which may be too easy, the precursor alone first goes on depositing at 575 °C in rev-vdW-DF2. Only bare C atoms and chains become graphite, so any other fragments can jam the face, and delay that by over 100 K.", "rev-vdW-DF2": 0.0, "r²SCAN+rVV10": 0.0, "optB88-vdW": 0.0, "RPBE": 0.0}, {"member": "SiH3Cl", "note": "The precursor's carbon has no sink in the model's main runs, so any that stays shuts the face, and limits the growth by assumption. A lack of deposition by the precursor alone, or a window's upper end, is therefore no sign that it's stable. In the other limit, if its carbon can also become graphite with no barrier, which may be too easy, the precursor alone first goes on depositing at 575 °C in rev-vdW-DF2. Only bare C atoms and chains become graphite, so any other fragments can jam the face, and delay that by over 100 K.", "rev-vdW-DF2": 0.0, "r²SCAN+rVV10": 0.0, "optB88-vdW": 0.0, "RPBE": 0.0}, {"member": "SiH3N(CH3)2", "note": "The precursor's carbon has no sink in the model's main runs, so any that stays shuts the face, and limits the growth by assumption. A lack of deposition by the precursor alone, or a window's upper end, is therefore no sign that it's stable. In the other limit, if its carbon can also become graphite with no barrier, which may be too easy, the precursor alone first goes on depositing at 575 °C in rev-vdW-DF2. Only bare C atoms and chains become graphite, so any other fragments can jam the face, and delay that by over 100 K.", "rev-vdW-DF2": 0.0, "r²SCAN+rVV10": 0.0, "optB88-vdW": 0.0, "RPBE": 0.0}, {"member": "SiH4", "note": "The precursor's carbon has no sink in the model's main runs, so any that stays shuts the face, and limits the growth by assumption. A lack of deposition by the precursor alone, or a window's upper end, is therefore no sign that it's stable. In the other limit, if its carbon can also become graphite with no barrier, which may be too easy, the precursor alone first goes on depositing at 575 °C in rev-vdW-DF2. Only bare C atoms and chains become graphite, so any other fragments can jam the face, and delay that by over 100 K.", "rev-vdW-DF2": 0.0, "r²SCAN+rVV10": 0.0, "optB88-vdW": 0.0, "RPBE": 0.0}, {"member": "SiH4 and then H2", "note": "The precursor's carbon has no sink in the model's main runs, so any that stays shuts the face, and limits the growth by assumption. A lack of deposition by the precursor alone, or a window's upper end, is therefore no sign that it's stable. In the other limit, if its carbon can also become graphite with no barrier, which may be too easy, the precursor alone first goes on depositing at 575 °C in rev-vdW-DF2. Only bare C atoms and chains become graphite, so any other fragments can jam the face, and delay that by over 100 K.", "rev-vdW-DF2": 0.0, "r²SCAN+rVV10": 0.0, "optB88-vdW": 0.0, "RPBE": 0.0}, {"member": "SiHCl3 and then H2", "note": "The precursor's carbon has no sink in the model's main runs, so any that stays shuts the face, and limits the growth by assumption. A lack of deposition by the precursor alone, or a window's upper end, is therefore no sign that it's stable. In the other limit, if its carbon can also become graphite with no barrier, which may be too easy, the precursor alone first goes on depositing at 575 °C in rev-vdW-DF2. Only bare C atoms and chains become graphite, so any other fragments can jam the face, and delay that by over 100 K. In rev-vdW-DF2 at 200 to 225 °C a dose converts or removes nearly all of the main solid in the one layer within reach, so with a deeper reach it might go on.", "rev-vdW-DF2": 0.0, "r²SCAN+rVV10": 0.0, "optB88-vdW": 0.0, "RPBE": 0.0}], "agreement": {"margin": 25.0, "all methods but RPBE": {"on_each_member's_sign": {"agree": 0, "disagree": 0, "too_close_to_tell": 12}, "on_each_pair's_order": {"agree": 0, "disagree": 0, "too_close_to_tell": 66}}, "all methods": {"on_each_member's_sign": {"agree": 0, "disagree": 0, "too_close_to_tell": 12}, "on_each_pair's_order": {"agree": 0, "disagree": 0, "too_close_to_tell": 66}}, "r²SCAN+rVV10 against rev-vdW-DF2": {"on_each_member's_sign": {"agree": 0, "disagree": 0, "too_close_to_tell": 12}, "on_each_pair's_order": {"agree": 0, "disagree": 0, "too_close_to_tell": 66}, "mean_difference": 0.0, "mean_absolute_difference_as_percent_of_the_mean_size": null, "mean_absolute_difference_in_changes_between_members_as_percent_of_their_mean_size": null}, "optB88-vdW against rev-vdW-DF2": {"on_each_member's_sign": {"agree": 0, "disagree": 0, "too_close_to_tell": 12}, "on_each_pair's_order": {"agree": 0, "disagree": 0, "too_close_to_tell": 66}, "mean_difference": 0.0, "mean_absolute_difference_as_percent_of_the_mean_size": null, "mean_absolute_difference_in_changes_between_members_as_percent_of_their_mean_size": null}, "RPBE against rev-vdW-DF2": {"on_each_member's_sign": {"agree": 0, "disagree": 0, "too_close_to_tell": 12}, "on_each_pair's_order": {"agree": 0, "disagree": 0, "too_close_to_tell": 66}, "mean_difference": 0.0, "mean_absolute_difference_as_percent_of_the_mean_size": null, "mean_absolute_difference_in_changes_between_members_as_percent_of_their_mean_size": null}}}]}